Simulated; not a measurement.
{"material": "amorphous Al₇₁Si₂₉ oxide", "family": "silicate, aluminate and oxynitride glasses", "design": {"Al": 71, "Mg": 0, "Sr": 0, "La": 0, "Y": 0, "Sc": 0, "Ta": 0, "Ti": 0, "nitrogen": 0}, "nominal_atomic_percent": {"Al": 26.84, "Si": 10.96, "O": 62.19}, "method": "One small cell of this glass, which a learned potential quenched from the melt. r²SCAN in the DFT code relaxed the atoms without spin, in a cell whose volume the potential had set, and HSE06 was run on the result. A gap lies between a cell's highest filled and lowest empty levels at Γ, so tail and defect states count. The formation energy is from the elements' crystals and O₂ and N₂ molecules, with no correction. The quench is many orders of magnitude faster than any real melt's, and the glass has no hydrogen or pores, so a deposited film may be denser or lighter. This composition may crystallise or unmix when it is really melted.", "check_against_measurements": "None of these values has been checked against measurements.", "atoms_in_the_cell": {"Al": 22, "O": 51, "Si": 9}, "shows_crystalline_order": false, "formation_energy_ev_per_atom": -3.054, "r2scan_gap_ev": 4.463, "hse06_gap_ev": 5.567, "relaxation": {"converged": true, "steps": 4, "energy_change_ev": -0.074, "largest_force_left_ev_per_angstrom": 0.054}, "structure_from_the_learned_potential": {"cubic_cell_side_angstrom": 10.066, "positions_angstrom": {"Al": [[8.766, 6.054, 8.308], [0.886, 0.749, 4.114], [9.026, 3.104, 9.161], [9.724, 9.329, 5.864], [3.052, 8.218, 2.316], [3.579, 1.732, 7.66], [0.29, 6.774, 2.868], [6.266, 4.635, 9.985], [5.781, 9.452, 0.834], [0.805, 4.686, 0.312], [5.617, 7.111, 8.842], [2.623, 8.77, 7.328], [0.967, 7.783, 9.835], [3.369, 2.527, 0.707], [2.544, 9.96, 0.188], [3.885, 9.852, 5.017], [6.75, 5.149, 3.008], [8.678, 9.346, 2.528], [6.099, 1.491, 6.021], [7.913, 6.925, 0.685], [1.745, 7.117, 5.198], [4.342, 6.825, 6.601]], "O": [[9.699, 3.712, 5.677], [9.626, 9.471, 4.036], [3.431, 8.06, 5.711], [9.364, 2.121, 7.839], [0.162, 1.034, 5.757], [3.429, 1.333, 9.357], [9.256, 0.48, 1.402], [5.958, 6.695, 2.876], [0.416, 2.048, 3.087], [5.757, 9.824, 6.035], [9.7, 4.72, 8.996], [1.832, 7.527, 3.477], [0.386, 5.583, 1.678], [5.459, 1.967, 7.669], [3.931, 7.645, 8.166], [6.462, 7.981, 0.108], [4.773, 5.147, 6.447], [6.294, 0.713, 9.933], [3.403, 3.81, 4.528], [1.779, 1.334, 0.956], [4.541, 8.781, 3.582], [2.601, 4.169, 0.463], [5.754, 3.78, 3.285], [8.007, 5.1, 4.163], [7.104, 5.905, 8.945], [8.874, 7.629, 2.114], [2.453, 0.117, 4.072], [1.599, 8.642, 1.191], [1.742, 9.096, 8.846], [1.869, 6.242, 9.598], [6.8, 9.298, 2.387], [3.255, 0.288, 6.743], [6.087, 7.446, 7.062], [4.873, 1.66, 4.748], [4.741, 5.67, 9.652], [8.265, 9.068, 6.756], [7.712, 1.954, 5.774], [7.268, 5.268, 1.271], [7.034, 8.128, 4.673], [3.842, 2.297, 2.348], [3.488, 6.62, 1.62], [9.968, 2.97, 0.587], [4.031, 9.33, 1.048], [0.198, 6.19, 4.577], [8.751, 6.001, 6.619], [1.04, 8.347, 6.34], [9.303, 7.301, 9.517], [5.067, 3.161, 0.036], [7.271, 3.172, 9.292], [2.417, 5.75, 6.107], [2.97, 3.233, 7.086]], "Si": [[6.035, 8.173, 3.405], [4.476, 2.906, 3.67], [9.125, 5.208, 5.282], [3.364, 4.403, 6.046], [5.991, 2.102, 9.251], [0.287, 1.669, 1.539], [6.84, 8.609, 6.206], [3.251, 5.747, 0.326], [9.222, 2.269, 6.256]]}}, "structure_relaxed_by_dft": {"cubic_cell_side_angstrom": 10.066, "positions_angstrom": {"Al": [[8.781, 6.052, 8.304], [0.89, 0.802, 4.124], [9.022, 3.094, 9.166], [9.722, 9.335, 5.852], [3.055, 8.194, 2.293], [3.566, 1.744, 7.664], [0.299, 6.752, 2.862], [6.262, 4.627, 9.993], [5.788, 9.458, 0.838], [0.804, 4.689, 0.302], [5.623, 7.101, 8.835], [2.628, 8.775, 7.319], [0.975, 7.783, 9.832], [3.356, 2.524, 0.72], [2.536, 9.96, 0.185], [3.879, 9.856, 5.018], [6.742, 5.14, 3.023], [8.679, 9.342, 2.528], [6.102, 1.498, 6.016], [7.915, 6.904, 0.684], [1.756, 7.113, 5.184], [4.315, 6.8, 6.596]], "O": [[9.704, 3.718, 5.708], [9.635, 9.494, 4.028], [3.432, 8.069, 5.716], [9.375, 2.1, 7.861], [0.173, 1.048, 5.77], [3.425, 1.336, 9.365], [9.261, 0.474, 1.398], [5.953, 6.697, 2.885], [0.398, 2.074, 3.086], [5.762, 9.83, 6.035], [9.696, 4.703, 8.98], [1.84, 7.515, 3.461], [0.364, 5.571, 1.666], [5.444, 1.969, 7.671], [3.937, 7.625, 8.167], [6.458, 7.978, 0.112], [4.802, 5.135, 6.401], [6.297, 0.717, 9.927], [3.375, 3.806, 4.531], [1.768, 1.325, 0.971], [4.536, 8.785, 3.571], [2.599, 4.167, 0.462], [5.73, 3.783, 3.291], [8.006, 5.1, 4.171], [7.125, 5.916, 8.97], [8.877, 7.63, 2.109], [2.446, 0.163, 4.104], [1.615, 8.639, 1.178], [1.754, 9.089, 8.839], [1.864, 6.233, 9.58], [6.798, 9.301, 2.389], [3.252, 0.296, 6.754], [6.086, 7.449, 7.059], [4.859, 1.679, 4.764], [4.745, 5.648, 9.633], [8.266, 9.074, 6.744], [7.717, 1.967, 5.799], [7.263, 5.253, 1.281], [7.03, 8.129, 4.675], [3.823, 2.281, 2.358], [3.49, 6.616, 1.584], [9.958, 2.964, 0.591], [4.033, 9.335, 1.039], [0.213, 6.175, 4.579], [8.753, 6.009, 6.617], [1.038, 8.345, 6.325], [9.314, 7.289, 9.515], [5.075, 3.15, 0.061], [7.263, 3.173, 9.274], [2.463, 5.778, 6.125], [2.983, 3.256, 7.098]], "Si": [[6.031, 8.171, 3.407], [4.45, 2.908, 3.678], [9.133, 5.204, 5.276], [3.376, 4.41, 6.04], [5.984, 2.103, 9.246], [0.279, 1.672, 1.547], [6.836, 8.61, 6.205], [3.249, 5.743, 0.3], [9.227, 2.273, 6.275]]}}, "run_times": ["a learned potential's quench at 7 K/ps in LAMMPS, 4 melts to a run, 4 runs (402 atoms): 4,842 to 4,930 s each on 4 vCPUs (AMD EPYC).", "a learned potential's quench of 6 small cells in LAMMPS (82 atoms): 234 s on 4 vCPUs (Intel Xeon).", "r²SCAN relaxation, 6 runs (82 atoms): 10 to 29 s each on 16 vCPUs (AMD EPYC, Intel Xeon).", "r²SCAN single point, 6 runs (82 atoms): 5 to 12 s each on 16 vCPUs (AMD EPYC, Intel Xeon).", "HSE06 single point, 6 runs (82 atoms): 11 to 30 s each on 16 vCPUs (AMD EPYC, Intel Xeon)."]}